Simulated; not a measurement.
{"property": "ideal shear strength", "host": "CdTe", "host_structure": "zinc-blende", "load": "shear on (0 0 1) along [1 0 0]", "series": ["Ideal strengths of zinc-blende CdTe", "The ideal strength of zinc-blende crystals in shear on (0 0 1) along [1 0 0]"], "definition": "The crystal's (0 0 1) planes, whose normal is z, are sheared evenly towards [1 0 0], which is x, with its atoms and the other five stresses relaxed. The ideal strength is the first peak of the true stress against the engineering strain, along a path that keeps the cell's periodicity and the symmetry that the load leaves. It is an upper bound for a crystal with no defects, and real ones usually fail far below it.", "method": "r²SCAN, PBEsol and RPBE each relaxed the crystal and followed its own path, in VASP 6.6.1 (a patched build), in a cell of 2 atoms with 3,456 k-points and Gaussian smearing of 0.1 eV. All values are from plane waves to 600 eV and the PAW datasets Cd_GW and Te (but Te_GW in HSE06). Stresses were corrected for the basis's Pulay stress. An optimiser of ours relaxed whatever the load's symmetry leaves free, until what was left should change the stress by about 1% or 0.02 GPa, though a point, even the peak, can be some 6% high where the crystal is about to give way. The highest point was then nudged, within that symmetry, and relaxed again more tightly. A fall of under 2% or 0.03 GPa isn't counted as a peak. The peak is the highest calculated point, so its strain can be off by half a step, and its stress can be about 2% low. HSE06 is a single point at r²SCAN's peak, on 108 k-points. Its stress is the slope of its energy along that path, with r²SCAN's change to the finer mesh added, so it only estimates its own peak. The runs had no spin, and at the highest stress a start from parallel moments found no lower state. r²SCAN's path was tested near its highest stress, and further back if it was unstable there. The test took the phonons by finite displacements (Phonopy), at the 16 wavevectors of a supercell of 32 atoms with 36 k-points, and long waves in every direction from the elastic constants under that stress. It misses instabilities at other wavevectors, and any that has healed by that strain. Wavevectors are in the conventional cell's reciprocal vectors. Gaps are those on the k-mesh. There is no spin–orbit coupling, zero-point motion or temperature.", "known_errors": "On the cases calculated so far, the main method missed its check against published measurements, most of them taken from abstracts or at second hand: a crystal's lowest limit in shear differed from the stress at an indenter's first pop-in by 38% (1.9 GPa) at the median of 22 crystals, and was the higher in 12, and the order was right in 83% of the pairs whose measurements differ by over 30%. In a sample of cases, a finer k-mesh with less smearing moved most peaks by under 1%, but several metals' by up to 7%. Where a curve pauses, the mesh can also decide whether that pause counts as the first peak, and so change the value severalfold. Single points in a second code, our DFT code, on the same structures gave most peak stresses within 2%, and all over 1 GPa within 6%. Where PBEsol's peak was estimated in the same way as HSE06's, as a test, it missed that functional's own by 1% at the median, but by over 10% in a few cases.", "peak_stress_GPa": {"r2SCAN": 5.06, "PBEsol": 4.82, "RPBE": 4.61, "HSE06": 5.58}, "agreement": "The methods span 0.97 GPa, or 19% of their mean size.", "strain_at_the_peak_percent": {"r2SCAN": 26.9, "PBEsol": 26.2, "RPBE": 29.5}, "how_the_path_ends": {"r2SCAN, PBEsol and RPBE": "The stress passes through a smooth peak."}, "earlier_instability": "In r²SCAN no tested phonon or long wave is clearly unstable at a strain of 25.8%, where the stress is 99% of its highest.", "peak_stress_over_modulus_under_this_load_r2SCAN": 0.253, "unstrained_crystal": {"space_group": "F-43m (216)", "conventional_cell_to_which_the_indices_refer": {"r2SCAN": {"a_ang": 6.554}, "PBEsol": {"a_ang": 6.489}, "RPBE": {"a_ang": 6.717}}, "modulus_under_this_load_from_the_elastic_constants_r2SCAN_GPa": 20.0, "the_same_from_a_parabola_through_the_path's_first_three_points_r2SCAN_GPa": 19.9, "structure_r2SCAN": {"cell_ang": [[0.0, 3.277, 3.277], [3.277, 0.0, 3.277], [3.277, 3.277, 0.0]], "atoms_ang": ["Cd 0.000 0.000 0.000", "Te 1.638 1.638 1.638"]}}, "path_r2SCAN": {"columns": ["strain_percent", "stress_GPa", "energy_meV_per_atom", "volume_change_percent", "strain_along_z_percent", "the_Cd–Te_bond_that_stretches_most_ang", "gap_eV"], "rows": ["0.0 | 0.0 | 0.0 | 0.0 | 0.0 | 2.838 | 1.16", "1.4 | 0.28 | 0.4 | 0.0 | 0.0 | 2.84 | 1.12", "3.5 | 0.7 | 2.7 | 0.0 | 0.1 | 2.845 | 1.06", "7.0 | 1.4 | 10.8 | -0.2 | 0.6 | 2.854 | 0.94", "10.5 | 2.1 | 24.3 | -0.3 | 1.2 | 2.864 | 0.81", "14.0 | 2.8 | 43.3 | -0.6 | 2.0 | 2.876 | 0.66", "17.5 | 3.48 | 67.8 | -0.9 | 3.1 | 2.89 | 0.5", "21.0 | 4.14 | 98.2 | -1.4 | 4.4 | 2.905 | 0.34", "24.5 | 4.8 | 137.9 | -2.0 | 6.3 | 2.92 | 0.17", "25.8 | 5.0 | 155.6 | -2.4 | 7.2 | 2.925 | 0.11", "26.5 | 5.06 | 171.8 | -3.1 | 8.3 | 2.924 | 0.07", "26.9 | 5.06 | 179.8 | -3.4 | 8.9 | 2.924 | 0.06", "27.4 | 4.93 | 197.4 | -4.7 | 10.3 | 2.922 | 0.06", "28.0 | 4.69 | 214.2 | -6.3 | 11.7 | 2.918 | 0.08"]}, "tests_of_stability_r2SCAN": {"columns": ["strain_percent", "lowest_phonon", "stiffness_of_the_softest_long_wave_GPa"], "rows": ["25.8 | 0.69 THz at q = (0.5, 0, -0.5) | 1.2"]}, "path_PBEsol_strain_percent_and_stress_GPa": "0.0 0.0; 1.4 0.28; 3.5 0.69; 7.0 1.4; 10.5 2.09; 14.0 2.77; 17.5 3.45; 21.0 4.11; 24.5 4.71; 25.4 4.82; 26.2 4.82; 26.7 4.77; 27.1 4.4; 28.0 4.01", "path_RPBE_strain_percent_and_stress_GPa": "0.0 0.0; 1.4 0.25; 3.5 0.62; 7.0 1.22; 10.5 1.84; 14.0 2.43; 17.5 3.01; 21.0 3.54; 24.5 4.05; 28.0 4.48; 29.5 4.61; 31.5 4.45; 35.0 3.5", "at_the_highest_stress_r2SCAN": {"space_group": "C2 (5)", "stresses_xx_yy_zz_yz_xz_xy_GPa_tension_positive": [0.0, 0.0, 0.0, 0.0, 5.06, 0.0], "bonds_in_the_cell_with_their_lengths_unstrained_and_here_ang": ["2 Cd–Te: 2.84 to 2.92", "2 Cd–Te: 2.84 to 2.84"], "structure": {"cell_ang": [[0.881, 3.378, 3.567], [3.7, 0.0, 3.567], [2.82, 3.378, 0.0]], "atoms_ang": ["Cd 0.000 0.147 0.000", "Te 1.850 1.542 1.783"]}}, "gaps_there_on_HSE06's_mesh_eV": {"HSE06": 0.34, "r2SCAN": 0.06}, "run_times": ["r²SCAN relaxation of the crystal, in VASP (2 atoms): 207 s on 16 vCPUs (AMD EPYC).", "r²SCAN relaxations along the path, in VASP, 3 runs (2 atoms): 1,314 to 1,852 s each on 16 vCPUs (AMD EPYC, Intel Xeon).", "r²SCAN single point at the peak, and a trial of moments, in VASP (2 atoms): 568 s on 16 vCPUs (Intel Xeon).", "HSE06 single point at the peak, in VASP (2 atoms): 271 s on 32 vCPUs (Intel Xeon).", "r²SCAN single point at the peak, in VASP (2 atoms): 24 s on 16 vCPUs (AMD EPYC).", "r²SCAN phonons and stiffness of the unstrained crystal, in VASP (32 atoms): 2,375 s on 32 vCPUs (AMD EPYC).", "r²SCAN phonons and stiffness of the strained crystal, in VASP (32 atoms): 4,887 s on 32 vCPUs (AMD EPYC).", "PBEsol relaxation of the crystal, in VASP (2 atoms): 34 s on 16 vCPUs (AMD EPYC).", "PBEsol relaxations along the path, in VASP, 2 runs (2 atoms): 117 to 1,298 s each on 16 vCPUs (AMD EPYC, Intel Xeon).", "RPBE relaxation of the crystal, in VASP (2 atoms): 53 s on 16 vCPUs (AMD EPYC).", "RPBE relaxations along the path, in VASP, 2 runs (2 atoms): 305 to 1,320 s each on 16 vCPUs (AMD EPYC, Intel Xeon)."]}